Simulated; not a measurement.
{"material": "P2₁/c ZnAs₂(010) on I4/mmm Nd₂O₂Te(103)", "family": "junctions of semiconductors and insulators", "design": {"substrate": "Nd2O2Te", "film": "ZnAs2", "fit": 1}, "method": "One abrupt interface between two stoichiometric slabs in vacuum, at 0 K, with the film strained to the substrate. Indices are on the axes of each space group's standard setting. Each crystal was relaxed beforehand in r²SCAN+rVV10 in VASP. The learned potential PET-MAD ranked its faces and endings, and with D3 chose the arrangement, and but for magnetic metals and some other magnets set the film's thinning and inner displacements and each slab's far face, which DFT holds as they are. r²SCAN+rVV10 in our DFT code (PAW, 480 eV, dipole correction) relaxed up to 6 Å on each side of the interface, and the same atoms of each slab alone, for up to three pairs of endings. The values are those of the pair with the highest work of separation less the cost of its two cuts, which is the potential's less what the bare slabs gain in DFT. Band edges are those of the unstrained bulk crystals in HSE06, plus any spin–orbit shift from r²SCAN in VASP, lined up by the atoms' potentials in each slab's middle, and followed to the interface along any field there.", "check_against_measurements": {"summary": "The valence offsets were compared with published measurements on 103 pairs, whatever face was measured, and the conduction offsets on 40, many of them derived from measured gaps. They were 0.91 and 0.93 eV off (root mean square). Half of the valence offsets were within 0.38 eV, but 19 missed by over 1 eV, and the worst by 3.9 eV. Sorted afterwards, those with a face that is said to be made neutral by a partly filled plane, or with a warning of a field, did no better than predicting no change, and those with a gap of over 6 eV were about 1.2 eV off. The work and the dipole are unchecked. About a fifth of the library was added after this comparison: most of its magnets, ordered alloys and semimetals, every crystal of over 24 atoms, and those with Pr, Nd or a noble gas.", "properties": {"valence offset": {"bar": "missed, with a mean error in a change of 0.92 eV, against a bar of 0.35 and 1.76 for predicting no change", "least_change_taken_as_resolved": "0.95 eV"}, "conduction offset": {"bar": "missed, with a mean error in a change of 0.70 eV, against a bar of 0.35 and 1.42 for predicting no change", "least_change_taken_as_resolved": "0.95 eV"}}}, "warnings": ["The 4f electrons of Nd are held in the core, as for a trivalent atom, by pslibrary's PAW files with an added f projector that was set by agreement with VASP.", "In real Nd₂O₂Te, 4f levels can lie inside this gap, which may then be narrower, and neither code has them.", "Nothing tests how far the two crystals would react in time, or whether this interface could be grown. Other faces, endings or oxygen contents can give very different values."], "caution": "Some of these results are doubtful; see the notes after them.", "substrate": {"formula": "Nd2O2Te", "space_group": "I4/mmm", "lattice_lengths_A": [4.046, 4.046, 12.863], "face": "(103)", "cells_in_the_ending": 1, "outer_planes_before_relaxing": "O, Nd₂Te at 0.7 Å, O at 1.5 Å, O at 2.9 Å", "on_the_relaxed_bare_face": "each element's outermost atom lies at a depth of 0.0 Å for O, 0.7 Å for Te and 0.7 Å for Nd", "hse06_gap_eV": 2.17, "r2scan_rvv10_gap_without_spin_orbit_coupling_eV": 1.97, "spin_orbit_coupling_included": true, "bare_ionisation_energy_eV": 4.51, "bare_electron_affinity_eV": 2.33}, "film": {"formula": "ZnAs2", "space_group": "P2_1/c", "lattice_lengths_A": [9.262, 7.651, 7.978], "face": "(010)", "cells_in_the_ending": 1, "outer_planes_before_relaxing": "As₂, ZnAs at 0.6 Å, Zn₂As₂ at 1.9 Å, ZnAs at 3.1 Å (the cut goes through a plane of As₄, and leaves it partly filled, with As₂)", "on_the_relaxed_bare_face": "each element's outermost atom lies at a depth of 0.0 Å for As and 0.8 Å for Zn", "note": "The lattice lengths are the unstrained crystal's, and the bare levels the strained film's.", "hse06_gap_eV": 0.88, "r2scan_rvv10_gap_without_spin_orbit_coupling_eV": 0.49, "spin_orbit_coupling_included": true, "bare_ionisation_energy_eV": 5.31, "bare_electron_affinity_eV": 4.43}, "fit": "1 cell of ZnAs₂(010) on 2 of Nd₂O₂Te(103), with [001] along [010], in 71.5 Å² and 142 atoms; the film is strained by +1.4% and −2.2% in the plane and +0.7% along its normal", "values": {"valence_offset_eV": -0.35, "conduction_offset_eV": -1.65, "work_of_separation_J_per_m2": 0.5, "shortest_distance_across_A": 3.23, "interface_dipole_eV": 0.45, "alignment": "staggered (type II), with the lower conduction edge in ZnAs₂ and the higher valence edge in Nd₂O₂Te"}, "standard_errors": {}, "definitions": {"valence_offset_eV": "The film's valence edge less the substrate's.", "conduction_offset_eV": "The film's conduction edge less the substrate's.", "work_of_separation_J_per_m2": "The energy to part the interface into two relaxed slabs, with the film still strained.", "shortest_distance_across_A": "The shortest distance between an atom of the substrate and one of the film.", "interface_dipole_eV": "How far joining raises the film's levels against the substrate's, from where a common vacuum level puts them."}, "search": ["the learned potential PET-MAD, with D3's dispersion, relaxed 32 placings, and has a work of separation of 0.56 J/m² for this one", "Nd₂O₂Te ends, before relaxing and in one cell of its face, in O, Nd₂Te at 0.7 Å, O at 1.5 Å, O at 2.9 Å", "ZnAs₂ ends, before relaxing and in one cell of its face, in As₂, ZnAs at 0.6 Å, Zn₂As₂ at 1.9 Å, ZnAs at 3.1 Å (the cut goes through a plane of As₄, and leaves it partly filled, with As₂)", "the potential has no spin, and was given La in place of Nd"], "other_endings": [], "bonding": "shortest distance across 3.23 Å (As–Nd, the film's atom first); contacts within 1.17 times their covalent radii and 0.7 Å of both atoms' shortest: As–Nd 5.6 per nm² at 3.23–3.39 Å, Zn–Nd 1.4 per nm² at 3.71 Å", "structure": {"cell_A": [[-8.091, 0.0, 0.0], [-2.023, -8.842, 0.0], [0.0, 0.0, 57.6]], "symbols": "O Nd Te Nd O O Nd Te Nd O O Nd Te Nd O O Nd Te Nd O O Nd Te Nd O O Nd Te Nd O O Nd Te Nd O O Nd Te Nd O O Nd Te Nd O O Nd Te Nd O O Nd Te Nd O O Nd Te Nd O O Nd Te Nd O O Nd Te Nd O As As As Zn As Zn Zn As Zn As As As As As As Zn As Zn Zn As Zn As As As As As As Zn As Zn Zn As Zn As As As As As As Zn As Zn Zn As Zn As As As As As As Zn As Zn Zn As Zn As As As As As As Zn As Zn Zn As Zn As As As", "substrate_atoms": 70, "positions_from_the_learned_potential_A": [[-4.04, -4.86, 6.56], [-4.05, -7.12, 7.27], [-4.05, -1.06, 7.25], [-6.07, -3.98, 7.28], [-6.07, -6.2, 8.03], [-4.04, -7.54, 9.55], [-6.07, -0.99, 10.17], [-4.04, -3.83, 10.24], [-6.07, -6.67, 10.39], [-4.05, -0.09, 11.03], [-6.07, -1.46, 12.55], [-6.07, -3.7, 13.22], [-4.05, -6.58, 13.28], [-4.05, -0.62, 13.35], [-4.05, -2.85, 14.02], [-6.07, -4.24, 15.49], [-6.07, -6.48, 16.16], [-6.07, -0.51, 16.23], [-4.05, -3.39, 16.29], [-4.05, -5.63, 16.96], [-6.07, -7.02, 18.43], [-4.05, -0.41, 19.11], [-6.07, -3.29, 19.17], [-4.05, -6.17, 19.23], [-4.05, -8.4, 19.91], [-4.04, -0.94, 21.41], [-4.05, -3.2, 22.1], [-6.07, -6.05, 22.2], [-6.07, -0.04, 22.28], [-6.07, -2.31, 22.92], [-4.04, -3.68, 24.43], [-4.04, -5.87, 25.25], [-6.04, -8.78, 25.13], [-6.07, -2.75, 25.25], [-6.07, -5.04, 25.95], [-8.09, -4.86, 6.56], [-8.09, -7.12, 7.27], [-8.1, -1.06, 7.25], [-2.03, -3.98, 7.28], [-2.02, -6.2, 8.03], [-8.09, -7.54, 9.55], [-2.02, -0.99, 10.17], [-8.09, -3.83, 10.24], [-2.02, -6.67, 10.39], [-8.09, -0.09, 11.03], [-2.02, -1.46, 12.55], [-2.02, -3.7, 13.22], [-8.09, -6.58, 13.28], [-8.09, -0.62, 13.35], [-8.09, -2.85, 14.02], [-2.02, -4.24, 15.49], [-2.02, -6.48, 16.16], [-2.02, -0.51, 16.23], [-8.09, -3.39, 16.29], [-8.09, -5.63, 16.96], [-2.02, -7.02, 18.43], [-8.09, -0.41, 19.11], [-2.02, -3.29, 19.17], [-8.09, -6.17, 19.23], [-8.09, -8.4, 19.91], [-8.09, -0.94, 21.41], [-8.09, -3.2, 22.11], [-2.02, -6.05, 22.2], [-2.02, -0.04, 22.27], [-2.02, -2.31, 22.92], [-8.09, -3.7, 24.43], [-8.09, -5.88, 25.29], [-2.04, -8.78, 25.13], [-2.02, -2.75, 25.25], [-2.02, -5.01, 25.98], [-2.2, -6.93, 51.04], [-5.92, -6.87, 51.01], [-4.08, -8.35, 50.32], [-8.1, -7.68, 50.18], [-2.04, -5.38, 49.18], [-8.12, -4.26, 48.66], [-4.02, -4.23, 48.61], [-6.06, -5.35, 49.09], [-4.05, -8.16, 47.91], [-8.11, -8.09, 47.69], [-2.06, -6.83, 47.18], [-6.05, -6.86, 47.15], [-4.08, -2.5, 46.97], [-8.07, -2.55, 46.97], [-2.02, -1.27, 46.48], [-6.09, -1.19, 46.25], [-4.06, -4.14, 45.18], [-6.09, -5.44, 45.16], [-2.04, -5.44, 45.15], [-8.11, -4.14, 45.13], [-2.05, -1.25, 44.04], [-6.06, -1.31, 43.8], [-4.01, -2.59, 43.32], [-8.14, -2.56, 43.3], [-1.99, -6.86, 43.15], [-6.12, -6.82, 43.13], [-4.06, -8.11, 42.66], [-8.08, -8.17, 42.42], [-2.02, -5.27, 41.33], [-8.09, -3.98, 41.31], [-4.05, -3.98, 41.3], [-6.07, -5.28, 41.27], [-4.04, -8.17, 40.19], [-8.11, -8.11, 39.95], [-2.07, -6.82, 39.47], [-6.03, -6.86, 39.45], [-4.09, -2.56, 39.3], [-8.06, -2.59, 39.28], [-2.02, -1.31, 38.8], [-6.09, -1.25, 38.56], [-4.06, -4.14, 37.48], [-6.09, -5.44, 37.45], [-2.04, -5.44, 37.44], [-8.11, -4.14, 37.42], [-2.05, -1.25, 36.33], [-6.06, -1.31, 36.1], [-4.01, -2.59, 35.62], [-8.14, -2.56, 35.6], [-1.99, -6.86, 35.45], [-6.12, -6.82, 35.43], [-4.06, -8.11, 34.95], [-8.08, -8.17, 34.71], [-2.02, -5.27, 33.62], [-8.09, -3.98, 33.6], [-4.05, -3.98, 33.59], [-6.07, -5.28, 33.57], [-4.04, -8.18, 32.52], [-8.1, -8.15, 32.27], [-2.06, -6.87, 31.77], [-6.04, -6.91, 31.75], [-4.11, -2.57, 31.6], [-8.04, -2.6, 31.58], [-2.02, -1.32, 31.16], [-6.08, -1.24, 30.83], [-4.07, -4.07, 29.65], [-6.11, -5.18, 30.11], [-2.01, -5.17, 30.06], [-8.1, -4.04, 29.58], [-2.04, -1.5, 28.75], [-6.05, -0.89, 28.44], [-4.14, -2.36, 27.85], [-8.01, -2.3, 27.82]], "relaxed_positions_A": [[-4.04, -4.86, 6.56], [-4.05, -7.12, 7.27], [-4.05, -1.06, 7.25], [-6.07, -3.98, 7.28], [-6.07, -6.2, 8.03], [-4.04, -7.54, 9.55], [-6.07, -0.99, 10.17], [-4.04, -3.83, 10.24], [-6.07, -6.67, 10.39], [-4.05, -0.09, 11.03], [-6.07, -1.46, 12.55], [-6.07, -3.7, 13.22], [-4.05, -6.58, 13.28], [-4.05, -0.62, 13.35], [-4.05, -2.85, 14.02], [-6.07, -4.24, 15.49], [-6.07, -6.48, 16.16], [-6.07, -0.51, 16.23], [-4.05, -3.39, 16.29], [-4.05, -5.63, 16.96], [-6.07, -7.02, 18.43], [-4.05, -0.41, 19.11], [-6.07, -3.29, 19.17], [-4.05, -6.17, 19.23], [-4.05, -8.4, 19.91], [-4.05, -0.96, 21.37], [-4.04, -3.2, 22.01], [-6.07, -6.08, 22.16], [-6.07, -0.11, 22.2], [-6.07, -2.37, 22.82], [-4.04, -3.74, 24.29], [-4.04, -5.92, 25.03], [-6.04, -8.82, 25.04], [-6.07, -2.9, 25.07], [-6.07, -5.12, 25.8], [-8.09, -4.86, 6.56], [-8.09, -7.12, 7.27], [-8.1, -1.06, 7.25], [-2.03, -3.98, 7.28], [-2.02, -6.2, 8.03], [-8.09, -7.54, 9.55], [-2.02, -0.99, 10.17], [-8.09, -3.83, 10.24], [-2.02, -6.67, 10.39], [-8.09, -0.09, 11.03], [-2.02, -1.46, 12.55], [-2.02, -3.7, 13.22], [-8.09, -6.58, 13.28], [-8.09, -0.62, 13.35], [-8.09, -2.85, 14.02], [-2.02, -4.24, 15.49], [-2.02, -6.48, 16.16], [-2.02, -0.51, 16.23], [-8.09, -3.39, 16.29], [-8.09, -5.63, 16.96], [-2.02, -7.02, 18.43], [-8.09, -0.41, 19.11], [-2.02, -3.29, 19.17], [-8.09, -6.17, 19.23], [-8.09, -8.4, 19.91], [-8.09, -0.96, 21.37], [-8.09, -3.2, 22.02], [-2.02, -6.07, 22.15], [-2.02, -0.11, 22.2], [-2.02, -2.37, 22.82], [-8.1, -3.75, 24.3], [-8.1, -5.91, 25.06], [-2.04, -8.8, 25.02], [-2.02, -2.87, 25.08], [-2.03, -5.09, 25.83], [-2.21, -6.85, 50.87], [-5.93, -6.79, 50.84], [-4.09, -8.28, 50.15], [-8.11, -7.61, 50.01], [-2.05, -5.3, 49.01], [-8.13, -4.18, 48.49], [-4.03, -4.16, 48.44], [-6.07, -5.28, 48.93], [-4.06, -8.09, 47.74], [-8.12, -8.02, 47.52], [-2.07, -6.76, 47.01], [-6.06, -6.79, 46.98], [-4.1, -2.42, 46.81], [-8.08, -2.47, 46.8], [-2.03, -1.19, 46.31], [-6.1, -1.11, 46.09], [-4.07, -4.07, 45.01], [-6.1, -5.37, 44.99], [-2.05, -5.37, 44.98], [-8.12, -4.07, 44.96], [-2.06, -1.18, 43.87], [-6.08, -1.24, 43.63], [-4.02, -2.52, 43.15], [-8.15, -2.48, 43.14], [-2.0, -6.79, 42.98], [-6.13, -6.75, 42.97], [-4.08, -8.03, 42.49], [-8.09, -8.09, 42.25], [-2.03, -5.2, 41.16], [-8.1, -3.9, 41.14], [-4.06, -3.9, 41.13], [-6.08, -5.2, 41.11], [-4.05, -8.1, 40.02], [-8.12, -8.03, 39.78], [-2.08, -6.75, 39.3], [-6.04, -6.79, 39.28], [-4.1, -2.48, 39.13], [-8.07, -2.52, 39.11], [-2.03, -1.24, 38.63], [-6.1, -1.18, 38.4], [-4.07, -4.07, 37.31], [-6.1, -5.37, 37.29], [-2.05, -5.37, 37.28], [-8.12, -4.07, 37.26], [-2.06, -1.18, 36.17], [-6.08, -1.24, 35.93], [-4.02, -2.52, 35.45], [-8.15, -2.48, 35.43], [-2.0, -6.79, 35.28], [-6.13, -6.75, 35.26], [-4.08, -8.03, 34.78], [-8.09, -8.09, 34.54], [-2.03, -5.2, 33.46], [-8.1, -3.9, 33.43], [-4.06, -3.9, 33.42], [-6.08, -5.2, 33.4], [-4.05, -8.09, 32.31], [-8.12, -8.07, 32.1], [-2.04, -6.76, 31.59], [-6.08, -6.82, 31.59], [-4.07, -2.53, 31.4], [-8.09, -2.56, 31.38], [-2.03, -1.24, 30.94], [-6.09, -1.21, 30.68], [-4.08, -3.96, 29.4], [-6.12, -5.1, 29.9], [-2.01, -5.04, 29.85], [-8.08, -3.92, 29.32], [-2.04, -1.36, 28.46], [-6.06, -0.71, 28.31], [-4.18, -2.15, 27.59], [-7.97, -2.1, 27.56]], "largest_force_eV_per_A": 0.072}, "notes_on_the_results": {"warnings": ["ZnAs₂'s bare levels, and so the dipole, are those of its partly filled plane, and may be far from a real surface's. So may the line-up, where the crystals hardly bond."]}, "run_times": ["structure search with the learned potential PET-MAD and D3 (142 atoms): 198 s on 16 vCPUs (Intel Xeon).", "r²SCAN+rVV10 potentials and edges of a bulk crystal in our DFT code, 2 runs (5 to 24 atoms): 9 to 14 s each on 16 vCPUs (AMD EPYC, Intel Xeon).", "HSE06 band edges of a bulk crystal in our DFT code (5 atoms): 28 s on 16 vCPUs (AMD EPYC).", "HSE06 band edges of a bulk crystal in our DFT code (24 atoms): 10 s on 60 vCPUs (AMD EPYC).", "r²SCAN+rVV10 relaxation of a slab in our DFT code, 3 runs (70 to 142 atoms): 75 to 1,382 s each on 16 vCPUs (Intel Xeon).", "r²SCAN+rVV10 single point of a slab in our DFT code, 3 runs (70 to 142 atoms): 107 to 579 s each on 16 vCPUs (Intel Xeon)."]}